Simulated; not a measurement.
{"formula": "Ra2SrUO6", "space_group": "P2_1/c", "property": "orbital make-up of the electronic states", "method": {"name": "r²SCAN, with Löwdin's projections of the states", "program": "our DFT code", "known_error": "In our tests on 61 crystals, our DFT code and VASP agreed within 0.05 eV on a centre and 1 point on a share nine times in ten, but another choice of orbitals often changes a share by 10 to 60% of itself, and typically moves a centre by 0.1 eV, or by 0.3 for an early metal's d and 0.7 for a metal's p."}, "notes": ["Our DFT code projects the states on free atoms' orbitals, made orthogonal by Löwdin's method, and our own script averages over energy, so counts and shares are approximate.", "A shell's centre is the mean energy of the middle 80% of its filled states, over all its element's atoms, and its marks are the means around their 10% and 90% points. Its count includes its share of the bonds, so a formally empty shell has one too.", "What a shell has below the lowest energy that is counted, as in the 2s bands of N, O and F, is left out, so its count can be short.", "Energies are from the valence-band top, and states are counted down to −12 eV. A shell may have gaps between its marks, so its centre is a mean and needn't be a level. Weight in a distant band can pull a mark far out, and the centre too.", "In reality the 5f states of U are much changed by spin–orbit coupling and by correlation, which are left out, so their figures are only a rough guide.", "The shares of the highest filled and the lowest empty state are means over any states that are degenerate with them. Those within 0.3 eV can differ, since a flatter band nearby can outweigh that state.", "The rest of the states lies in shells that aren't named, such as most elements' outer s, or in no orbital, as between the atoms. Most metals' empty p shells aren't projected on, so their neighbours' counts and shares take in part of that weight.", "The empty d shells of Ra and Sr are projected on for the shares, and not for the counts.", "The d shells of Ra, Sr and U are wide enough to take in part of the neighbours' states, so their weight in the filled states can be too high.", "The remaining notes are on the crystal's structure and ground state.", "Nearly all the compounds of Ra from which the hull is built are copies of like elements' compounds, so a missing competing phase is likelier than usual.", "Where empty 5f levels set the gap, that in r²SCAN can be far narrower than a hybrid functional's, and we haven't tested it against measurement.", "With spin–orbit coupling a gap in r²SCAN is usually too narrow, so it needn't be nearer the real one than the gap without."], "structure": {"cell": {"a": 6.374, "b": 6.328, "c": 10.952, "beta": 125.24}, "sites": [["Ra", "4e", 0.2562, 0.018, 0.7505], ["Sr", "2a", 0, 0, 0], ["U", "2d", 0.5, 0, 0.5], ["O", "4e", 0.2005, 0.0139, 0.2725], ["O", "4e", 0.2873, 0.7073, 0.0373], ["O", "4e", 0.3369, 0.2463, 0.041]], "relaxed_in": "r²SCAN", "starting_structure": "a guess, made by putting other elements into another crystal's structure, with its cell estimated from like compounds, by learned potentials and a fit to DFT's volumes"}, "values": {"filled_shells": {"U 6d": {"electrons_per_atom": 1.8, "centre_eV": -2.64, "lower_mark_eV": -5.2, "upper_mark_eV": -2.2}, "U 5f": {"electrons_per_atom": 2.5, "centre_eV": -1.5, "lower_mark_eV": -2.0, "upper_mark_eV": -0.4}, "O 2p": {"electrons_per_atom": 4.9, "centre_eV": -1.51, "lower_mark_eV": -2.8, "upper_mark_eV": -0.3}}, "shares_within_0.3_eV_of_the_valence_band_top_percent": {"O 2p": 82, "U 5f": 6, "Ra 6d": 2, "Sr 4d": 1, "the rest": 9}, "shares_within_0.3_eV_of_the_conduction_band_bottom_percent": {"U 5f": 99, "Ra 6d": 1, "the rest": 1}, "shares_of_the_highest_filled_state_percent": {"O 2p": 79, "U 5f": 10, "the rest": 10}, "shares_of_the_lowest_empty_state_percent": {"U 5f": 98, "Ra 6d": 1, "the rest": 1}}, "ground_state": {"method": "r²SCAN", "program": "our DFT code", "energy_above_hull_meV_per_atom": 0, "magnetic_order": "none"}, "run_times": {"this_property": ["Our DFT code, r²SCAN single point with density of states, 2 runs (20 atoms, 48 k-points, 567-point k-mesh for the density of states): 82 s to 1.7 min each on 16 vCPUs (Intel Xeon).", "Of these, the runs added for the analysis of the shells (methods run: r²SCAN) used 28 vCPU-minutes.", "Of these, the runs added for the analysis of the band edges (methods run: r²SCAN) used 22 vCPU-minutes.", "A calculation may also rest on runs that weren't added for it."]}}